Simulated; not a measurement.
{"formula": "Li5CmO5", "space_group": "C2/m", "property": "orbital make-up of the electronic states", "method": {"name": "r²SCAN, with Löwdin's projections of the states", "program": "our DFT code", "known_error": "In our tests on 61 crystals, our DFT code and VASP agreed within 0.05 eV on a centre and 1 point on a share nine times in ten, but another choice of orbitals often changes a share by 10 to 60% of itself, and typically moves a centre by 0.1 eV, or by 0.3 for an early metal's d and 0.7 for a metal's p."}, "notes": ["Our DFT code projects the states on free atoms' orbitals, made orthogonal by Löwdin's method, and our own script averages over energy, so counts and shares are approximate.", "A shell's centre is the mean energy of the middle 80% of its filled states, over all its element's atoms, and its marks are the means around their 10% and 90% points. Its count includes its share of the bonds, so a formally empty shell has one too.", "What a shell has below the lowest energy that is counted, as in the 2s bands of N, O and F, is left out, so its count can be short.", "Energies are from the Fermi level, and states are counted down to −12 eV. A shell may have gaps between its marks, so its centre is a mean and needn't be a level. Weight in a distant band can pull a mark far out, and the centre too.", "In reality the 5f states of Cm are much changed by spin–orbit coupling and by correlation, which are left out, so their figures are only a rough guide.", "Densities of states are of both spins, and are converged to about 5%, except beside narrow peaks and in dips. Those at the Fermi level are averaged over about 0.1 eV, so beside a steep edge they take in its tail.", "The rest of the states lies in shells that aren't named, such as most elements' outer s, or in no orbital, as between the atoms. Most metals' empty p shells aren't projected on, so their neighbours' counts and shares take in part of that weight.", "The d shell of Cm is wide enough to take in part of the neighbours' states, so its weight in the filled states and at the Fermi level can be too high.", "The remaining notes are on the crystal's structure and ground state.", "Nearly all the compounds of Cm from which the hull is built are copies of like elements' compounds, so a missing competing phase is likelier than usual.", "A partly filled 5f shell has several states in r²SCAN, and a calculation can end in one that is up to 0.1 eV per atom above the lowest, with another gap and another ranking of the magnetic orders.", "The ground state's moments on curium are the spins alone, without the orbital moments that spin–orbit coupling brings. The real moments on curium, and their order, may be quite different, or they may vanish.", "r²SCAN can choose the wrong magnetic order in a metal."], "caution": "The crystal's structure or ground state is in some doubt; see the notes after the results.", "structure": {"cell": {"a": 9.882, "b": 4.357, "c": 5.998, "beta": 112}, "sites": [["Li", "2a", 0, 0, 0], ["Li", "4i", 0.2906, 0, 0.1672], ["Li", "4i", 0.3159, 0, 0.6355], ["Cm", "2c", 0, 0, 0.5], ["O", "2d", 0, 0.5, 0.5], ["O", "4i", 0.1493, 0, 0.3168], ["O", "4i", 0.1727, 0, 0.8249]], "relaxed_in": "r²SCAN", "starting_structure": "a guess, made by putting other elements into another crystal's structure, with its cell estimated from like compounds, by learned potentials and a fit to DFT's volumes"}, "values": {"filled_shells": {"Cm 6d": {"electrons_per_atom": 1.7, "centre_eV": -4.25, "lower_mark_eV": -4.8, "upper_mark_eV": -3.1}, "Cm 5f": {"electrons_per_atom": 6.8, "centre_eV": -2.65, "lower_mark_eV": -4.1, "upper_mark_eV": -1.3}, "O 2p": {"electrons_per_atom": 5.0, "centre_eV": -3.18, "lower_mark_eV": -4.5, "upper_mark_eV": -1.8}}, "states_at_the_fermi_level_per_eV_per_atom": 0.28, "mean_states_per_eV_per_atom_in_ranges_from_the_fermi_level": {"−1.5 to 0 eV": 0.17, "−0.3 to 0 eV": 0.11, "0 to 0.3 eV": 0.23, "0 to 1.5 eV": 0.12}, "shares_at_the_fermi_level_percent": {"O 2p": 52, "Cm 5f": 42, "the rest": 5}, "states_at_the_fermi_level_per_eV_per_atom_of_its_element": {"Cm 6d": 0.009, "Cm 5f": 1.3, "O 2p": 0.32}}, "ground_state": {"method": "r²SCAN", "program": "our DFT code", "energy_above_hull_meV_per_atom": 33, "magnetic_order": "ferromagnetic"}, "notes_on_the_results": {"notes": ["Within 1.5 eV of the Fermi level the density of states, per eV and atom and averaged over about 0.1 eV, is highest (0.66) at −1.35 eV. Within 1.5 eV of the Fermi level it is lowest (0.000) at +1.40 eV.", "The remaining notes are on the crystal's structure and ground state.", "r²SCAN puts the filled 5f levels of curium too high and the empty ones too low, which can close a gap, and then makes its magnetic order unreliable. Such salts are usually insulators, so the real crystal may well have a gap."]}, "run_times": {"this_property": ["Our DFT code, r²SCAN single point with density of states (11 atoms, 567 k-points, 3,468-point k-mesh for the density of states, spin-polarised): 93 s on 16 vCPUs (Intel Xeon)."]}}